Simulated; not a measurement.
{"film": "amorphous In–Ga–Zn oxide (In:Ga:Zn = 10:1:1)", "defect": "one added O", "series": "Added O atoms in amorphous In–Ga–Zn oxide (In:Ga:Zn = 10:1:1), from site to site", "method": "Plane-wave PAW DFT in our DFT code, at the one k-point (¼, ¼, ¼) and at the film's own fixed lattice. r²SCAN found the structures, with the middle of a smooth cutoff at 330 eV in the searches and then at 540 eV. HSE06, DD-PBE0 and HISS are single points at those structures, at 510 eV. DD-PBE0 has 1/ε∞ = 0.25 of exact exchange, by the film's calculated ε∞, and HISS is a double range-separated hybrid. An even number of electrons was relaxed without spin, and then tested for a lower magnetic state in r²SCAN, but in the hybrids only at a peroxide's saddles with a narrow gap. \"HSE06, relaxed\" is no single point, but has each structure converged again in HSE06. At each charge DFT relaxed starting structures about the site. Where a first round of those gave a form of the wanted sort, with an even number of electrons, a learned potential proposed more. The lowest form of that sort was taken, which needn't be the lowest in the cell. Where hops were searched, it then settled, step by step, into any lower minimum that it reaches with its charge kept, either over less than 0.2 eV or, if that minimum is no hop away, by a way no higher than its lowest hop. The film wasn't annealed about it. At −2 the added O is an oxide ion like the rest, and is taken to be the one that is left over when all O are matched to the perfect film's sites by the least movement. At 0 two O are bonded, as a peroxide. The first starts lay within about 3.5 Å of the chosen O, and were followed wherever they relaxed to. The charge −1, which has one hole within 4.2 Å of the added O, was searched from their forms. A single hole counts as trapped if two atoms have at least 0.45 of its spin in r²SCAN, by Hirshfeld's moments. r²SCAN tends to spread a hole, and to distort the film too little about it. It may find none where a hybrid would, and the hybrids' single points may bind one too weakly. That, or a missed form, would make the correlation energy U too low. So a hole was also relaxed in HSE06 directly, with the metals pushed back from one O near the defect, and the spin set there. It began from r²SCAN's lowest minimum, or from the form with no hole, and r²SCAN's starts may include its result. In \"HSE06, relaxed\", levels and comparisons between sites take the lower of the two forms, unless that hole went over 4.2 Å away. Where it's over 0.1 eV the lower, those comparisons leave out the other methods' values that involve this charge, as a film's means always do. They leave out those values in every method where HSE06's hole didn't stay at the defect, and r²SCAN's lies over 0.2 eV above one that spread or went elsewhere. A hop moves the defect by over 1.5 Å, or changes which anions are bonded to each other. It keeps its charge all the way, and in r²SCAN has a barrier back of at least 0.15 eV. Ways on which the charge leaves for a band weren't aimed at, and don't count. An oxide ion often moves by pushing on the next, so any O within 3 Å of it may make that move. But where the spare's own place moves no more than 1.5 Å, it's called a rearrangement, and isn't ranked among the ion's hops. A peroxide's paths were searched without spin, so a lower one on which its two holes part would be missed. A hop's barrier is r²SCAN's highest saddle over the start, with no zero-point energy or correction for images. Where it has several, those within 0.1 eV of that one were tested too, and some lower ones, as where its prefactor is large. So was every saddle at which a peroxide's bond is over 1.6 Å long, or shared with a third O, as the hybrids raise those. Its rate adds the waiting time over any of them that lengthens the wait by a quarter or more in some method. An untested one may still be the slowest. A rate is along that one way, and counts no time in any minimum but the start. A hop's end may fall further. A single hop may be undone, so these aren't the activation energies of diffusion. Climbing-image nudged elastic bands (NEBs) ran towards the likeliest neighbouring minima. A saddle was sought at each hump, and any that converged was relaxed down both sides, until saddles, or NEBs with no hump, joined the two ends, or a few rounds had run. The lowest hops found are given, with each sort of end in turn. Rates are from harmonic transition-state theory with quantum modes and no thermal expansion, times Skodje and Truhlar's tunnelling factor for a parabolic barrier. A prefactor is one saddle's rate divided by exp(−barrier/kT), so it includes the zero-point energy, which the barrier leaves out. Every method's rate has r²SCAN's prefactor, in which any other mode within 15 cm⁻¹ of zero counts as 15. The modes are the whole cell's, at the lower cutoff. Structures and charges are r²SCAN's. A way that was still unjoined after a few rounds of NEBs was dropped, unless those put it under every joined hop, in which case more were run. In, Ga and Zn count as bonded to O, F or N within 2.65, 2.35 and 2.5 Å, and to Cl within 0.35 more. Two anions are bonded within 2.1 Å, or 2.3 with Cl. A metal's count of O leaves out an added O₂. Its bond to O is broken or made if it passes that length by 0.15 Å on both sides.", "film's_making": "The film is modelled by 7 cubic, periodic and stoichiometric cells of 177 atoms, with no surface and no hydrogen of their own. A learned potential cooled each from a melt, at 30 K/ps from 1,900 to 700 K, at no pressure. Most compositions were cooled more slowly, but those like this one then tend to crystallise. 1 more of this film's cells was dropped for beginning to crystallise. r²SCAN relaxed the cells to zero pressure, though a cube keeps a shear stress of about 1 GPa, and aged them: it put a vacancy (neutral, and +2) or a proton at each O, or a hydride beside each metal atom, relaxed, undid that and relaxed again, and kept any form that was over 0.04 eV lower with no O–O or metal–metal bond. A wider search can still find lower ones. A sputtered or ALD film isn't made so, and its structure may differ.", "known_errors": "At 14 sites of seven such defects in two compositions, r²SCAN's search was repeated with about twice the starts and paths. Two, of F and Cl in an O's place, found lower starts and hadn't ended. Of the others' 14 lowest barriers, eight stayed within 0.05 eV, and six fell, by 3 to 23%, so a lower hop is often missed. Converged again in cells four times as large, in r²SCAN at the lower cutoff, 13 barriers moved by 0.06 eV (root mean square; 4% of their mean), and one of them by about 20%. Another, which moves 26 atoms, didn't converge there. At the same structures, 94 r²SCAN barriers, none of them O₂'s, differed in VASP by 0.05 eV (root mean square; 4% of their mean), and the oxide ion's by 9%. Against the RPA at the same structures, 131 barriers of F, Cl, N₂ and the oxide ion differed by 8% in r²SCAN, 4% in HSE06, 5% in DD-PBE0 and 14% in HISS (root mean squares, over their mean of 1.3 eV). But 31 of a peroxide were on average 5% under the RPA's in r²SCAN, and 28% over it in HSE06, 33% in DD-PBE0 and 55% in HISS. These defects' prefactors weren't tested, and nor was the harmonic approximation.", "lab_check": "We know of no measured barrier or rate that is surely this defect's, so these values are unchecked.", "cell": {"atoms": "In60 Ga6 Zn6 O105", "side_Å": 13.34, "film's_density_g/cm³": 6.57}, "site": "cell 1, site 141, an O that was chosen at random, apart from its cell's others", "charges": [{"charge": "−2", "start": {"it_is": "an oxide ion", "its_anions": [{"atom": "O", "its_metals_(and_how_many_O_each_has)": "In at 2.06 Å (6 O), In at 2.07 Å (6 O), In at 2.16 Å (6 O)", "Bader_charge_e": -1.3}]}, "other_charges'_lowest_forms,_with_electrons_at_the_conduction_edge": {"0": {"away_Å": 4.2, "over_this_start,_with_that_move_but_no_barrier_eV": {"r²SCAN": 0.86, "HSE06": 0.98, "DD-PBE0": 1.59, "HISS": 1.74, "HSE06, relaxed": 1.05}}, "−1": {"away_Å": 0.2}}, "search": "22 relaxations at neighbouring places, 23 NEBs and 20 saddles, some of which may be the same", "hops": [{"hop": "the spare oxide ion moves on", "the_spare's_place_moves,_whichever_O_takes_it,_by_Å": 5.05, "saddles_on_the_way": 5, "film's_change": {"furthest_move": "O by 2.83 Å", "move_over_0.5_Å": "10 O and 1 In", "bonds_broken": "11 In–O and 1 Zn–O", "bonds_made": "6 In–O, 1 Ga–O and 1 Zn–O"}, "saddle": {"its_unstable_mode_moves_most": "O", "moving_O's_metals": "In at 2.11 Å (6 O), In at 2.20 Å (7 O), In at 2.37 Å (6 O)", "imaginary_wavenumber_cm⁻¹": 106}, "end": {"it_is": "an oxide ion", "its_anions": [{"atom": "O", "its_metals_(and_how_many_O_each_has)": "In at 2.10 Å (6 O), In at 2.14 Å (6 O), In at 2.14 Å (6 O)", "Bader_charge_e": -1.28}]}, "end_over_the_start_eV": {"r²SCAN": 0.62, "HSE06": 0.55, "DD-PBE0": 0.55, "HISS": 0.56, "HSE06, relaxed": 0.54}, "barrier_eV": {"r²SCAN": 0.94, "HISS": 0.86, "HSE06, relaxed": 0.83}, "barrier's_range_across_methods": {"eV": 0.12, "percent_of_their_mean": 13}, "zero-point_change_eV": 0.0, "other_saddles_that_slow_it": [{"over_r²SCAN's_highest_eV": {"r²SCAN": -0.03, "HSE06": -0.07, "DD-PBE0": -0.07, "HISS": -0.1}, "imaginary_wavenumber_cm⁻¹": 54, "zero-point_change_eV": 0.01, "prefactor_THz": {"100 °C": 6.7, "250 °C": 7.5, "400 °C": 7.9}}], "rates": {"100 °C": {"prefactor_THz": 26.0, "log10_of_the_rate_per_second": {"r²SCAN": 0.3, "HSE06": 1.8, "DD-PBE0": 1.7, "HISS": 1.7, "HSE06, relaxed": 2.1}, "range_in_decades": 1.8}, "250 °C": {"prefactor_THz": 28.0, "log10_of_the_rate_per_second": {"r²SCAN": 3.9, "HSE06": 5.0, "DD-PBE0": 5.0, "HISS": 5.0, "HSE06, relaxed": 5.2}, "range_in_decades": 1.3}, "400 °C": {"prefactor_THz": 30.0, "log10_of_the_rate_per_second": {"r²SCAN": 5.9, "HSE06": 6.8, "DD-PBE0": 6.8, "HISS": 6.8, "HSE06, relaxed": 6.9}, "range_in_decades": 1.1}}, "notes": ["Its rates count the other saddle given too, while the barrier and the prefactor beside them are those of r²SCAN's highest alone. A height over it is from single points at both saddles, as the search left them, with spin tested only at a narrow gap. Relaxed HSE06 takes HSE06's."]}, {"hop": "the spare oxide ion moves on", "the_spare's_place_moves,_whichever_O_takes_it,_by_Å": 9.02, "saddles_on_the_way": 3, "film's_change": {"furthest_move": "O by 2.74 Å", "move_over_0.5_Å": "11 O, 1 Zn and 1 In", "bonds_broken": "14 In–O and 2 Zn–O", "bonds_made": "12 In–O and 1 Zn–O"}, "saddle": {"its_unstable_mode_moves_most": "O", "moving_O's_metals": "Ga at 1.82 Å (4 O), In at 2.03 Å (5 O), In at 2.13 Å (5 O)", "atoms_within_3.5_Å_of_the_moving_O_xyz": "O 0.00 0.00 0.00; Ga 0.76 1.27 1.07; In 0.85 -1.39 -1.21; In -1.88 -0.24 0.98; O -0.76 1.19 2.10; O -2.22 -1.27 -0.83; O 2.59 0.43 -0.55; O 0.97 2.77 0.01; O 0.16 -3.13 -0.22; In -0.56 2.74 -1.52; O -0.34 1.36 -3.07; O 2.17 1.35 2.23; O -0.29 -1.75 -2.96", "imaginary_wavenumber_cm⁻¹": 80}, "end": {"it_is": "an oxide ion", "its_anions": [{"atom": "O", "its_metals_(and_how_many_O_each_has)": "Ga at 1.89 Å (4 O), In at 2.13 Å (5 O), In at 2.15 Å (6 O), In at 2.24 Å (6 O)", "Bader_charge_e": -1.29}]}, "end_over_the_start_eV": {"r²SCAN": 0.21, "HSE06": 0.2, "DD-PBE0": 0.2, "HISS": 0.21}, "barrier_eV": {"r²SCAN": 1.19, "HSE06": 1.2, "DD-PBE0": 1.2, "HSE06, relaxed": 1.15}, "barrier's_range_across_methods": {"eV": 0.09, "percent_of_their_mean": 8}, "zero-point_change_eV": -0.02, "other_saddles_that_slow_it": [{"over_r²SCAN's_highest_eV": {"r²SCAN": -0.12, "HSE06": -0.13, "DD-PBE0": -0.12, "HISS": -0.09}, "imaginary_wavenumber_cm⁻¹": 94, "zero-point_change_eV": -0.02, "prefactor_THz": {"100 °C": 16.0, "250 °C": 15.0, "400 °C": 15.0}}], "rates": {"100 °C": {"prefactor_THz": 120.0, "log10_of_the_rate_per_second": {"r²SCAN": -2.0, "HSE06": -2.1, "DD-PBE0": -2.2, "HISS": -2.9, "HSE06, relaxed": -1.6}, "range_in_decades": 1.4}, "250 °C": {"prefactor_THz": 120.0, "log10_of_the_rate_per_second": {"r²SCAN": 2.4, "HSE06": 2.4, "DD-PBE0": 2.4, "HISS": 1.8, "HSE06, relaxed": 2.8}, "range_in_decades": 1.0}, "400 °C": {"prefactor_THz": 120.0, "log10_of_the_rate_per_second": {"r²SCAN": 4.9, "HSE06": 4.8, "DD-PBE0": 4.8, "HISS": 4.3, "HSE06, relaxed": 5.2}, "range_in_decades": 0.8}}, "notes": ["At the end, relaxing in HSE06 led to another structure, with a move of 0.6 Å, so that has no value.", "Its rates count the other saddle given too, while the barrier and the prefactor beside them are those of r²SCAN's highest alone. A height over it is from single points at both saddles, as the search left them, with spin tested only at a narrow gap. Relaxed HSE06 takes HSE06's.", "Much of the cell rearranges on the way, so its barrier and prefactor may depend strongly on the cell's size."]}], "barriers_of_the_other_hops_that_were_found,_in_r²SCAN_at_the_lower_cutoff_eV": [1.42, 1.46, 1.57, 1.6, 1.74], "notes": ["r²SCAN's search also met a minimum 0.24 eV under the start, with the defect 6.4 Å away and 8 of the atoms moved by over 0.5 Å.", "In r²SCAN and HSE06, another charge's lowest form lies under the top of every hop that was found, so it may sooner change its charge. Doing so in place may take more."]}, {"charge": "0", "start": {"it_is": "a peroxide ion", "bonds": ["O–O at 1.489 Å"], "its_anions": [{"atom": "O", "its_metals_(and_how_many_O_each_has)": "In at 2.18 Å (6 O), In at 2.26 Å (7 O)", "Bader_charge_e": -0.72}, {"atom": "O", "its_metals_(and_how_many_O_each_has)": "In at 2.16 Å (6 O), In at 2.22 Å (6 O)", "Bader_charge_e": -0.74}]}, "other_charges'_lowest_forms,_with_electrons_at_the_conduction_edge": {"−1": {"away_Å": 4.4, "over_this_start,_with_that_move_but_no_barrier_eV": {"HSE06, relaxed": -0.2}}, "−2": {"away_Å": 4.2, "over_this_start,_with_that_move_but_no_barrier_eV": {"r²SCAN": -0.86, "HSE06": -0.98, "DD-PBE0": -1.59, "HISS": -1.74, "HSE06, relaxed": -1.05}}}, "search": "36 relaxations at neighbouring places, 16 NEBs and 24 saddles, some of which may be the same", "hops": [{"hop": "the O–O bond passes to another pair of O", "saddles_on_the_way": 3, "film's_change": {"furthest_move": "O by 2.91 Å", "move_over_0.5_Å": "3 O and 1 In", "bonds_broken": "2 In–O", "bonds_made": "1 In–O"}, "saddle": {"its_unstable_mode_moves_most": "O", "bonds": ["O–O at 1.984 Å"], "its_anions": [{"atom": "O", "its_metals_(and_how_many_O_each_has)": "In at 2.14 Å (6 O), In at 2.26 Å (6 O), In at 2.63 Å (7 O), In at 2.64 Å (7 O)", "Bader_charge_e": -0.78}, {"atom": "O", "its_metals_(and_how_many_O_each_has)": "In at 2.10 Å (7 O), In at 2.39 Å (6 O), In at 2.48 Å (6 O), In at 2.51 Å (6 O)", "Bader_charge_e": -0.99}], "moving_O's_metals": "In at 2.14 Å (6 O), In at 2.26 Å (6 O), In at 2.63 Å (7 O), In at 2.64 Å (7 O)", "atoms_within_3.5_Å_of_the_moving_O_xyz": "O 0.00 0.00 0.00; O 0.80 -1.46 -1.08; In 1.94 0.60 -0.66; O -1.22 1.56 1.07; In -1.20 -0.34 1.88; In -1.10 -2.27 -0.74; In -0.90 2.32 -0.87; O 0.45 1.37 -2.22; O -0.41 -2.35 1.39; O -2.67 -1.14 0.28; O 2.92 -1.03 0.37; In 1.62 -2.59 0.96; O 0.96 3.11 -0.10; O 0.25 0.41 3.28; O -1.97 -1.30 -2.53; In -0.55 0.04 -3.44", "imaginary_wavenumber_cm⁻¹": 261}, "end": {"it_is": "a peroxide ion", "bonds": ["O–O at 1.488 Å"], "its_anions": [{"atom": "O", "its_metals_(and_how_many_O_each_has)": "In at 2.10 Å (6 O), In at 2.62 Å (6 O)", "Bader_charge_e": -0.65}, {"atom": "O", "its_metals_(and_how_many_O_each_has)": "In at 2.08 Å (6 O), In at 2.15 Å (6 O)", "Bader_charge_e": -0.75}]}, "end_over_the_start_eV": {"r²SCAN": -0.08, "HSE06": -0.13, "DD-PBE0": -0.13, "HISS": -0.13, "HSE06, relaxed": -0.12}, "barrier_eV": {"r²SCAN": 0.96, "HSE06": 1.49, "DD-PBE0": 1.51, "HISS": 1.81, "HSE06, relaxed": 1.47}, "barrier's_range_across_methods": {"eV": 0.86, "percent_of_their_mean": 59}, "zero-point_change_eV": -0.06, "rates": {"100 °C": {"prefactor_THz": 150.0, "log10_of_the_rate_per_second": {"r²SCAN": 1.2, "HSE06": -5.9, "DD-PBE0": -6.2, "HISS": -10.3, "HSE06, relaxed": -5.7}, "range_in_decades": 11.6}, "250 °C": {"prefactor_THz": 120.0, "log10_of_the_rate_per_second": {"r²SCAN": 4.9, "HSE06": -0.2, "DD-PBE0": -0.4, "HISS": -3.4, "HSE06, relaxed": -0.1}, "range_in_decades": 8.3}, "400 °C": {"prefactor_THz": 110.0, "log10_of_the_rate_per_second": {"r²SCAN": 6.9, "HSE06": 2.9, "DD-PBE0": 2.8, "HISS": 0.5, "HSE06, relaxed": 3.0}, "range_in_decades": 6.4}}, "notes": ["At the saddle, in HSE06, DD-PBE0 and HISS, it's at least partly spin-polarised, though the structure was found without spin."]}], "barriers_of_the_other_hops_that_were_found,_in_r²SCAN_at_the_lower_cutoff_eV": [1.15, 1.18, 1.2, 1.5, 1.65], "notes": ["r²SCAN's search also met a minimum 0.55 eV under the start, with the defect 6.8 Å away and 4 of the atoms moved by over 0.5 Å.", "In r²SCAN, HSE06, DD-PBE0, HISS and relaxed HSE06, another charge's lowest form lies under the top of every hop that was found, so it may sooner change its charge in a film that has free electrons. Doing so in place may take more."]}], "note_on_the_runs": "A run of rough relaxations has up to four, with the time of all and the steps of the longest.", "run_times": ["rough r²SCAN relaxations of a search, in our DFT code, 15 runs (178 atoms): 470 to 2,113 s each on 4 vCPUs (AMD EPYC, Intel Xeon).", "rough r²SCAN bands, with their saddles and descents, in our DFT code, 39 runs (178 atoms): 303 to 9,050 s each on 4 vCPUs (AMD EPYC, AMD EPYC 9755, Intel Xeon).", "r²SCAN saddle search and single point, in our DFT code, 3 runs (178 atoms): 287 to 865 s each on 8 vCPUs (AMD EPYC).", "single points in HSE06, DD-PBE0, HISS, with the search for lower states, in our DFT code, 6 runs (178 atoms): 40 to 243 s each on one H100.", "HSE06 saddle search and single point, in our DFT code, 3 runs (178 atoms): 31 to 39 s each on one H100.", "r²SCAN relaxation and single point, in our DFT code, 3 runs (178 atoms): 188 to 245 s each on 8 vCPUs (AMD EPYC).", "HSE06 relaxation and single point, in our DFT code, 3 runs (178 atoms): 24 to 25 s each on one H100.", "the whole cell's rough r²SCAN force constants, by finite differences, in our DFT code, 7 runs (178 atoms): 209 to 270 s each on one H100.", "single points in r²SCAN, HSE06, DD-PBE0, HISS, with the search for lower states, in our DFT code, 4 runs (178 atoms): 42 to 70 s each on one H100."]}